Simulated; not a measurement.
{"formula": "Ba2NiGe3", "space_group": "Fmmm", "property": "orbital make-up of the electronic states", "method": {"name": "r²SCAN, with Löwdin's projections of the states", "program": "our DFT code", "known_error": "In our tests on 61 crystals, our DFT code and VASP agreed within 0.05 eV on a centre and 1 point on a share nine times in ten, but another choice of orbitals often changes a share by 10 to 60% of itself, and typically moves a centre by 0.1 eV, or by 0.3 for an early metal's d and 0.7 for a metal's p."}, "notes": ["Our DFT code projects the states on free atoms' orbitals, made orthogonal by Löwdin's method, and our own script averages over energy, so counts and shares are approximate.", "A shell's centre is the mean energy of the middle 80% of its filled states, over all its element's atoms, and its marks are the means around their 10% and 90% points. Its count includes its share of the bonds, so a formally empty shell has one too.", "Energies are from the Fermi level, and states are counted down to −12 eV, or −17 for Ba 5p, Ge 4s and Ge 4p. A shell may have gaps between its marks, so its centre is a mean and needn't be a level. Weight in a distant band can pull a mark far out, and the centre too.", "Densities of states are of both spins, and are converged to about 5%, except beside narrow peaks and in dips. Those at the Fermi level are averaged over about 0.1 eV, so beside a steep edge they take in its tail.", "The rest of the states lies in shells that aren't named, such as most elements' outer s, or in no orbital, as between the atoms. Most metals' empty p shells aren't projected on, so their neighbours' counts and shares take in part of that weight.", "The empty d shell of Ba is projected on for the shares, and not for the counts.", "The d shell of Ba is wide enough to take in part of the neighbours' states, so its weight at the Fermi level can be too high.", "These states are calculated without spin–orbit coupling, which would split Ba 5p."], "values": {"filled_shells": {"Ba 5p": {"electrons_per_atom": 6.0, "centre_eV": -13.55, "lower_mark_eV": -13.9, "upper_mark_eV": -12.9}, "Ni 3d": {"electrons_per_atom": 9.0, "centre_eV": -1.48, "lower_mark_eV": -2.5, "upper_mark_eV": -0.6}, "Ge 4s": {"electrons_per_atom": 1.5, "centre_eV": -8.26, "lower_mark_eV": -10.3, "upper_mark_eV": -4.2}, "Ge 4p": {"electrons_per_atom": 3.3, "centre_eV": -2.35, "lower_mark_eV": -6.9, "upper_mark_eV": -0.5}}, "states_at_the_fermi_level_per_eV_per_atom": 0.7, "mean_states_per_eV_per_atom_in_ranges_from_the_fermi_level": {"−1.5 to 0 eV": 1.02, "−0.3 to 0 eV": 0.64, "0 to 0.3 eV": 0.5, "0 to 1.5 eV": 0.4}, "shares_at_the_fermi_level_percent": {"Ge 4p": 41, "Ba 5d": 27, "Ni 3d": 26, "Ge 4s": 1, "the rest": 5}, "states_at_the_fermi_level_per_eV_per_atom_of_its_element": {"Ba 5d": 0.57, "Ni 3d": 1.07, "Ge 4s": 0.014, "Ge 4p": 0.58}}, "structure": {"cell": {"a": 8.497, "b": 10.051, "c": 14.756}, "sites": [["Ba", "8f", 0.25, 0.25, 0.25], ["Ba", "8h", 0, 0.2549, 0], ["Ni", "8i", 0, 0, 0.1675], ["Ge", "8i", 0, 0, 0.3264], ["Ge", "16n", 0.2373, 0, 0.0867]], "relaxed_in": "r²SCAN", "starting_structure": "a guess, made by putting other elements into a known structure and scaling its cell"}, "ground_state": {"method": "r²SCAN", "program": "our DFT code", "energy_above_hull_meV_per_atom": 38, "magnetic_order": "none"}, "notes_on_the_results": {"notes": ["Within 1.5 eV of the Fermi level the density of states, per eV and atom and averaged over about 0.1 eV, is highest (2.09) at −1.30 eV. It stays above half of that from −1.53 to −1.12 eV, which reaches beyond those 1.5 eV. Within 1.5 eV of the Fermi level it is lowest (0.29) at +0.35 eV."]}, "run_times": {"this_property": ["Our DFT code, r²SCAN single point with density of states, 2 runs (12 atoms, 6×6×6 k-mesh, 11×11×11 k-mesh for the density of states): 42 to 51 s each on 16 vCPUs (AMD EPYC).", "Of these, the runs added for the analysis of the shells (methods run: r²SCAN) used 11 vCPU-minutes.", "Of these, the runs added for the analysis of the Fermi level (methods run: r²SCAN) used 14 vCPU-minutes.", "A calculation may also rest on runs that weren't added for it."]}}